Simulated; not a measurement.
{"material": "P2₁/c SrBiO₃(10-1) on P2₁/c As₂Se₃(010)", "family": "junctions of semiconductors and insulators", "design": {"substrate": "As2Se3", "film": "SrBiO3", "fit": 1}, "method": "One abrupt interface between two stoichiometric slabs in vacuum, at 0 K, with the film strained to the substrate. Indices are on the axes of each space group's standard setting. Each crystal was relaxed beforehand in r²SCAN+rVV10 in VASP. The learned potential PET-MAD ranked its faces and endings, and with D3 chose the arrangement, and but for magnetic metals and some other magnets set the film's thinning and inner displacements and each slab's far face, which DFT holds as they are. r²SCAN+rVV10 in our DFT code (PAW, 480 eV, dipole correction) relaxed up to 6 Å on each side of the interface, and the same atoms of each slab alone, for up to three pairs of endings. The values are those of the pair with the highest work of separation less the cost of its two cuts, which is the potential's less what the bare slabs gain in DFT. Band edges are those of the unstrained bulk crystals in HSE06, plus any spin–orbit shift from r²SCAN in VASP, lined up by the atoms' potentials in each slab's middle, and followed to the interface along any field there.", "check_against_measurements": {"summary": "The valence offsets were compared with published measurements on 103 pairs, whatever face was measured, and the conduction offsets on 40, many of them derived from measured gaps. They were 0.91 and 0.93 eV off (root mean square). Half of the valence offsets were within 0.38 eV, but 19 missed by over 1 eV, and the worst by 3.9 eV. Sorted afterwards, those with a face that is said to be made neutral by a partly filled plane, or with a warning of a field, did no better than predicting no change, and those with a gap of over 6 eV were about 1.2 eV off. The work and the dipole are unchecked. About a fifth of the library was added after this comparison: most of its magnets, ordered alloys and semimetals, every crystal of over 24 atoms, and those with Pr, Nd or a noble gas.", "properties": {"valence offset": {"bar": "missed, with a mean error in a change of 0.92 eV, against a bar of 0.35 and 1.76 for predicting no change", "least_change_taken_as_resolved": "0.95 eV"}, "conduction offset": {"bar": "missed, with a mean error in a change of 0.70 eV, against a bar of 0.35 and 1.42 for predicting no change", "least_change_taken_as_resolved": "0.95 eV"}}}, "warnings": ["Spin–orbit coupling may close or invert SrBiO₃'s gap, which these edges don't allow for, so they may be out by a few tenths of an eV.", "Nothing tests how far the two crystals would react in time, or whether this interface could be grown. Other faces, endings or oxygen contents can give very different values."], "caution": "Some of these results are doubtful; see the notes after them.", "substrate": {"formula": "As2Se3", "space_group": "P2_1/c", "lattice_lengths_A": [4.306, 9.982, 12.828], "face": "(010)", "cells_in_the_ending": 1, "outer_planes_before_relaxing": "Se₂, As₂Se at 1.0 Å, As₂Se at 2.2 Å, Se₂ at 3.0 Å", "on_the_relaxed_bare_face": "each element's outermost atom lies at a depth of 0.0 Å for Se and 0.8 Å for As", "hse06_gap_eV": 1.96, "r2scan_rvv10_gap_without_spin_orbit_coupling_eV": 1.47, "spin_orbit_coupling_included": true, "bare_ionisation_energy_eV": 5.66, "bare_electron_affinity_eV": 3.69}, "film": {"formula": "SrBiO3", "space_group": "P2_1/c", "lattice_lengths_A": [5.937, 6.121, 10.35], "face": "(10-1)", "cells_in_the_ending": 1, "outer_planes_before_relaxing": "O₂, O at 0.6 Å, Sr₂Bi₂ at 1.3 Å, O at 1.9 Å", "on_the_relaxed_bare_face": "each element's outermost atom lies at a depth of 0.0 Å for O, 0.6 Å for Sr and 0.7 Å for Bi", "note": "The lattice lengths are the unstrained crystal's, and the bare levels the strained film's.", "hse06_gap_eV": 1.09, "r2scan_rvv10_gap_without_spin_orbit_coupling_eV": 0.68, "spin_orbit_coupling_included": true, "bare_ionisation_energy_eV": 4.86, "bare_electron_affinity_eV": 3.77}, "fit": "2 cells of SrBiO₃(10-1) on 2 of As₂Se₃(010), with [101] along [100], in 104.4 Å² and 260 atoms; the film is strained by +1.7% and −1.1% in the plane and −0.1% along its normal", "values": {"valence_offset_eV": -0.18, "conduction_offset_eV": -1.06, "work_of_separation_J_per_m2": 0.54, "shortest_distance_across_A": 1.73, "interface_dipole_eV": -0.98, "alignment": "staggered (type II), with the lower conduction edge in SrBiO₃ and the higher valence edge in As₂Se₃"}, "standard_errors": {}, "definitions": {"valence_offset_eV": "The film's valence edge less the substrate's.", "conduction_offset_eV": "The film's conduction edge less the substrate's.", "work_of_separation_J_per_m2": "The energy to part the interface into two relaxed slabs, with the film still strained.", "shortest_distance_across_A": "The shortest distance between an atom of the substrate and one of the film.", "interface_dipole_eV": "How far joining raises the film's levels against the substrate's, from where a common vacuum level puts them."}, "search": ["the learned potential PET-MAD, with D3's dispersion, relaxed 32 placings of 2 pairs of endings, and has a work of separation of 0.63 J/m² for this one", "As₂Se₃ ends, before relaxing and in one cell of its face, in Se₂, As₂Se at 1.0 Å, As₂Se at 2.2 Å, Se₂ at 3.0 Å", "SrBiO₃ ends, before relaxing and in one cell of its face, in O₂, O at 0.6 Å, Sr₂Bi₂ at 1.3 Å, O at 1.9 Å"], "other_endings": ["in the same DFT with SrBiO₃ ending in O, O at 0.6 Å, O at 1.2 Å, Sr₂Bi₂ at 1.9 Å (the cut goes through a plane of O₂, and leaves it partly filled, with O), which ranks 0.05 J/m² behind: valence offset −0.50 eV, conduction offset −1.37 eV, dipole −0.99 eV and work of separation 0.49 J/m², with a bare ionisation energy of 5.16 eV for SrBiO₃ and O–As nearest across (its joined cell's furthest atom, of O, moved 1.40 Å; less sure, for a rearranged joined cell)"], "bonding": "shortest distance across 1.73 Å (O–As, the film's atom first); contacts within 1.17 times their covalent radii and 0.7 Å of both atoms' shortest: O–As 1.9 per nm² at 1.73 Å, Sr–Se 3.8 per nm² at 3.23–3.67 Å", "structure": {"cell_A": [[8.613, 0.0, 0.0], [-0.109, 12.122, 0.0], [0.0, 0.0, 61.44]], "symbols": "Se Se As As Se Se As As Se Se Se Se As As Se Se As As Se Se Se Se As As Se Se As As Se Se Se Se As As Se Se As As Se Se Se Se As As Se Se As As Se Se Se Se As As Se Se As As Se Se Se Se As As Se Se As As Se Se Se Se As As Se Se As As Se Se Se Se As As Se Se As As Se Se Se Se As As Se Se As As Se Se O O O Sr Bi Bi Sr O O O O O O Sr Bi Bi Sr O O O O O O Sr Bi Bi Sr O O O O O O Sr Bi Bi Sr O O O O O O Sr Bi Bi Sr O O O O O O Sr Bi Bi Sr O O O O O O Sr Bi Bi Sr O O O O O O Sr Bi Bi Sr O O O O O O Sr Bi Bi Sr O O O O O O Sr Bi Bi Sr O O O O O O Sr Bi Bi Sr O O O O O O Sr Bi Bi Sr O O O O O O Sr Bi Bi Sr O O O O O O Sr Bi Bi Sr O O O O O O Sr Bi Bi Sr O O O O O O Sr Bi Bi Sr O O O", "substrate_atoms": 100, "positions_from_the_learned_potential_A": [[2.31, 10.37, 6.98], [2.38, 4.96, 7.13], [3.85, 12.05, 7.83], [3.94, 3.3, 7.97], [0.33, 7.64, 8.03], [2.53, 1.57, 8.97], [1.75, 9.35, 9.06], [1.75, 6.02, 9.18], [0.17, 11.0, 9.88], [0.22, 4.33, 10.06], [4.12, 7.92, 11.96], [4.18, 1.18, 12.25], [2.62, 6.2, 12.81], [2.61, 2.86, 13.03], [1.81, 10.65, 13.07], [4.01, 4.59, 14.03], [0.4, 8.92, 14.08], [0.52, 0.13, 14.3], [1.97, 7.25, 14.86], [2.02, 1.86, 15.15], [2.17, 10.26, 16.95], [2.23, 4.88, 17.24], [3.68, 11.99, 17.8], [3.8, 3.2, 18.02], [0.18, 7.53, 18.06], [2.39, 1.47, 19.03], [1.59, 9.26, 19.07], [1.58, 5.93, 19.29], [0.02, 10.94, 19.85], [0.07, 4.2, 20.14], [4.12, 7.92, 21.94], [4.18, 1.18, 22.23], [2.62, 6.2, 22.79], [2.61, 2.86, 23.01], [1.81, 10.65, 23.06], [4.01, 4.59, 24.02], [0.4, 8.92, 24.06], [0.52, 0.13, 24.28], [1.97, 7.25, 24.84], [2.02, 1.86, 25.13], [1.55, 10.23, 26.93], [1.47, 4.86, 27.37], [3.15, 11.7, 27.76], [3.05, 3.07, 27.93], [8.09, 7.39, 29.15], [1.71, 1.32, 28.87], [1.24, 9.09, 29.91], [0.96, 5.56, 29.6], [8.0, 10.87, 30.14], [7.88, 3.88, 30.09], [6.62, 10.37, 6.98], [6.69, 4.96, 7.13], [8.16, 12.05, 7.83], [8.25, 3.3, 7.97], [4.64, 7.64, 8.03], [6.84, 1.57, 8.97], [6.05, 9.35, 9.06], [6.05, 6.02, 9.18], [4.48, 11.0, 9.88], [4.52, 4.33, 10.06], [8.43, 7.92, 11.96], [8.48, 1.18, 12.25], [6.92, 6.2, 12.81], [6.91, 2.86, 13.03], [6.11, 10.65, 13.07], [8.32, 4.59, 14.03], [4.71, 8.92, 14.08], [4.82, 0.13, 14.3], [6.28, 7.25, 14.86], [6.33, 1.86, 15.15], [6.48, 10.26, 16.95], [6.53, 4.88, 17.24], [7.99, 11.99, 17.8], [8.1, 3.2, 18.02], [4.49, 7.53, 18.06], [6.7, 1.47, 19.03], [5.9, 9.26, 19.07], [5.89, 5.93, 19.29], [4.33, 10.94, 19.85], [4.38, 4.2, 20.14], [8.43, 7.92, 21.94], [8.48, 1.18, 22.23], [6.92, 6.2, 22.79], [6.91, 2.86, 23.01], [6.11, 10.65, 23.06], [8.32, 4.59, 24.02], [4.71, 8.92, 24.06], [4.82, 0.13, 24.28], [6.28, 7.25, 24.84], [6.33, 1.86, 25.13], [5.86, 10.27, 26.94], [5.82, 4.83, 27.35], [7.49, 11.67, 27.82], [7.41, 3.05, 27.92], [3.7, 7.33, 28.86], [6.09, 1.3, 28.95], [5.28, 9.01, 29.87], [5.21, 5.56, 29.55], [3.63, 10.92, 30.08], [3.67, 3.78, 30.12], [5.56, 11.61, 54.46], [1.4, 11.81, 54.36], [7.97, 1.87, 54.09], [3.54, 4.52, 53.63], [1.37, 1.54, 53.5], [5.77, 1.4, 53.76], [7.78, 10.59, 53.92], [3.47, 1.92, 53.39], [1.16, 3.49, 52.59], [6.21, 3.64, 52.28], [1.13, 0.83, 51.59], [6.07, 0.69, 51.75], [3.61, 11.15, 51.25], [7.81, 2.14, 50.73], [5.67, 10.91, 50.7], [1.34, 10.9, 50.67], [3.61, 1.54, 50.65], [7.78, 4.68, 50.08], [5.26, 3.1, 49.58], [1.91, 2.98, 49.43], [5.26, 12.05, 48.96], [1.96, 0.08, 48.82], [8.04, 1.56, 48.32], [3.61, 4.54, 47.79], [1.47, 1.81, 47.72], [5.77, 1.81, 47.72], [7.83, 11.21, 47.64], [3.51, 2.06, 47.11], [0.97, 3.55, 46.61], [6.17, 3.71, 46.48], [1.03, 0.66, 46.0], [6.29, 0.53, 45.86], [3.65, 11.14, 45.34], [7.93, 2.11, 44.82], [5.69, 10.91, 44.75], [1.39, 10.9, 44.75], [3.61, 1.52, 44.68], [7.79, 4.61, 44.15], [5.26, 3.1, 43.64], [1.91, 2.98, 43.5], [5.26, 12.05, 43.02], [1.96, 0.08, 42.89], [8.04, 1.56, 42.39], [3.61, 4.54, 41.86], [1.47, 1.81, 41.78], [5.77, 1.81, 41.78], [7.83, 11.21, 41.7], [3.51, 2.06, 41.18], [0.97, 3.55, 40.68], [6.17, 3.71, 40.55], [1.03, 0.66, 40.06], [6.29, 0.53, 39.92], [3.65, 11.14, 39.41], [7.93, 2.11, 38.89], [5.69, 10.91, 38.82], [1.39, 10.9, 38.82], [3.61, 1.52, 38.74], [7.79, 4.61, 38.22], [5.26, 3.1, 37.71], [1.91, 2.98, 37.57], [5.26, 12.05, 37.09], [1.98, 0.15, 37.05], [8.04, 1.63, 36.43], [3.59, 4.52, 35.99], [1.46, 1.79, 35.83], [5.84, 1.8, 35.81], [7.77, 11.09, 35.71], [3.48, 2.01, 35.21], [1.17, 3.75, 34.92], [6.02, 3.98, 35.07], [0.83, 0.51, 34.24], [6.33, 0.51, 33.94], [3.49, 11.24, 33.51], [7.93, 1.61, 32.38], [5.71, 10.78, 32.98], [1.33, 10.83, 33.06], [3.72, 1.52, 32.77], [7.86, 4.95, 32.83], [5.75, 2.85, 32.32], [1.57, 2.52, 32.29], [5.62, 5.55, 54.46], [1.46, 5.75, 54.36], [7.92, 7.93, 54.09], [3.48, 10.58, 53.63], [1.32, 7.6, 53.5], [5.72, 7.46, 53.76], [7.84, 4.53, 53.92], [3.42, 7.98, 53.39], [1.11, 9.55, 52.59], [6.16, 9.7, 52.28], [1.08, 6.89, 51.59], [6.01, 6.75, 51.75], [3.67, 5.08, 51.25], [7.75, 8.2, 50.73], [5.73, 4.85, 50.7], [1.39, 4.84, 50.67], [3.55, 7.61, 50.65], [7.72, 10.74, 50.08], [5.2, 9.16, 49.58], [1.85, 9.04, 49.43], [5.31, 5.99, 48.96], [1.9, 6.14, 48.82], [7.99, 7.62, 48.32], [3.55, 10.61, 47.79], [1.41, 7.88, 47.72], [5.72, 7.88, 47.72], [7.89, 5.15, 47.64], [3.45, 8.13, 47.11], [0.92, 9.61, 46.61], [6.12, 9.77, 46.48], [0.98, 6.72, 46.0], [6.24, 6.59, 45.86], [3.7, 5.08, 45.34], [7.88, 8.17, 44.82], [5.75, 4.84, 44.75], [1.44, 4.84, 44.75], [3.56, 7.58, 44.68], [7.73, 10.67, 44.15], [5.2, 9.16, 43.64], [1.85, 9.04, 43.5], [5.31, 5.99, 43.02], [1.9, 6.14, 42.89], [7.99, 7.62, 42.39], [3.55, 10.61, 41.86], [1.41, 7.88, 41.78], [5.72, 7.88, 41.78], [7.89, 5.15, 41.7], [3.45, 8.13, 41.18], [0.92, 9.61, 40.68], [6.12, 9.77, 40.55], [0.98, 6.72, 40.06], [6.24, 6.59, 39.92], [3.7, 5.08, 39.41], [7.88, 8.17, 38.89], [5.75, 4.84, 38.82], [1.44, 4.84, 38.82], [3.56, 7.58, 38.74], [7.73, 10.67, 38.22], [5.2, 9.16, 37.71], [1.85, 9.04, 37.57], [5.31, 5.99, 37.09], [1.85, 6.15, 36.99], [8.01, 7.78, 36.37], [3.52, 10.66, 35.93], [1.44, 7.91, 35.84], [5.67, 7.91, 35.83], [8.01, 5.23, 35.83], [3.5, 8.01, 35.31], [1.31, 9.86, 34.96], [5.67, 9.9, 34.89], [1.09, 6.87, 34.1], [5.87, 6.7, 33.79], [3.72, 4.94, 33.3], [7.84, 7.71, 32.56], [5.82, 4.67, 33.18], [1.47, 4.46, 32.92], [3.43, 7.47, 32.89], [7.81, 10.09, 33.22], [5.29, 8.48, 31.54], [1.44, 8.6, 31.58]], "relaxed_positions_A": [[2.31, 10.37, 6.98], [2.38, 4.96, 7.13], [3.85, 12.05, 7.83], [3.94, 3.3, 7.97], [0.33, 7.64, 8.03], [2.53, 1.57, 8.97], [1.75, 9.35, 9.06], [1.75, 6.02, 9.18], [0.17, 11.0, 9.88], [0.22, 4.33, 10.06], [4.12, 7.92, 11.96], [4.18, 1.18, 12.25], [2.62, 6.2, 12.81], [2.61, 2.86, 13.03], [1.81, 10.65, 13.07], [4.01, 4.59, 14.03], [0.4, 8.92, 14.08], [0.52, 0.13, 14.3], [1.97, 7.25, 14.86], [2.02, 1.86, 15.15], [2.17, 10.26, 16.95], [2.23, 4.88, 17.24], [3.68, 11.99, 17.8], [3.8, 3.2, 18.02], [0.18, 7.53, 18.06], [2.39, 1.47, 19.03], [1.59, 9.26, 19.07], [1.58, 5.93, 19.29], [0.02, 10.94, 19.85], [0.07, 4.2, 20.14], [4.12, 7.92, 21.94], [4.18, 1.18, 22.23], [2.62, 6.2, 22.79], [2.61, 2.86, 23.01], [1.81, 10.65, 23.06], [4.01, 4.59, 24.02], [0.4, 8.92, 24.06], [0.52, 0.13, 24.28], [1.97, 7.25, 24.84], [2.02, 1.86, 25.13], [1.4, 10.28, 26.95], [1.53, 4.84, 27.35], [3.07, 11.72, 27.73], [3.13, 3.08, 27.88], [8.16, 7.38, 29.13], [1.75, 1.3, 28.84], [1.25, 9.08, 29.93], [1.01, 5.52, 29.59], [7.99, 10.81, 30.21], [7.91, 3.85, 30.05], [6.62, 10.37, 6.98], [6.69, 4.96, 7.13], [8.16, 12.05, 7.83], [8.25, 3.3, 7.97], [4.64, 7.64, 8.03], [6.84, 1.57, 8.97], [6.05, 9.35, 9.06], [6.05, 6.02, 9.18], [4.48, 11.0, 9.88], [4.52, 4.33, 10.06], [8.43, 7.92, 11.96], [8.48, 1.18, 12.25], [6.92, 6.2, 12.81], [6.91, 2.86, 13.03], [6.11, 10.65, 13.07], [8.32, 4.59, 14.03], [4.71, 8.92, 14.08], [4.82, 0.13, 14.3], [6.28, 7.25, 14.86], [6.33, 1.86, 15.15], [6.48, 10.26, 16.95], [6.53, 4.88, 17.24], [7.99, 11.99, 17.8], [8.1, 3.2, 18.02], [4.49, 7.53, 18.06], [6.7, 1.47, 19.03], [5.9, 9.26, 19.07], [5.89, 5.93, 19.29], [4.33, 10.94, 19.85], [4.38, 4.2, 20.14], [8.43, 7.92, 21.94], [8.48, 1.18, 22.23], [6.92, 6.2, 22.79], [6.91, 2.86, 23.01], [6.11, 10.65, 23.06], [8.32, 4.59, 24.02], [4.71, 8.92, 24.06], [4.82, 0.13, 24.28], [6.28, 7.25, 24.84], [6.33, 1.86, 25.13], [6.08, 10.08, 26.99], [5.85, 4.8, 27.33], [7.62, 11.52, 27.89], [7.46, 3.02, 27.86], [3.78, 7.32, 28.73], [6.15, 1.25, 28.89], [5.28, 9.0, 29.82], [5.29, 5.53, 29.53], [3.67, 10.92, 30.03], [3.73, 3.75, 30.09], [5.58, 11.65, 54.47], [1.42, 11.85, 54.36], [7.99, 1.9, 54.09], [3.55, 4.55, 53.64], [1.39, 1.57, 53.5], [5.79, 1.44, 53.76], [7.8, 10.62, 53.92], [3.49, 1.95, 53.4], [1.18, 3.53, 52.59], [6.23, 3.67, 52.28], [1.15, 0.86, 51.6], [6.08, 0.72, 51.75], [3.63, 11.18, 51.26], [7.83, 2.18, 50.74], [5.69, 10.94, 50.7], [1.35, 10.94, 50.67], [3.62, 1.58, 50.66], [7.8, 4.71, 50.08], [5.27, 3.13, 49.58], [1.93, 3.01, 49.44], [5.28, 12.08, 48.96], [1.97, 0.11, 48.83], [8.06, 1.59, 48.32], [3.62, 4.58, 47.8], [1.48, 1.85, 47.72], [5.79, 1.85, 47.72], [7.85, 11.24, 47.64], [3.52, 2.1, 47.12], [0.99, 3.58, 46.61], [6.19, 3.74, 46.48], [1.05, 0.69, 46.0], [6.31, 0.56, 45.86], [3.67, 11.17, 45.35], [7.95, 2.15, 44.83], [5.71, 10.94, 44.75], [1.4, 10.94, 44.75], [3.63, 1.55, 44.68], [7.8, 4.64, 44.16], [5.27, 3.13, 43.65], [1.93, 3.01, 43.5], [5.28, 12.08, 43.03], [1.98, 0.11, 42.9], [8.06, 1.59, 42.39], [3.62, 4.58, 41.86], [1.48, 1.85, 41.79], [5.79, 1.85, 41.79], [7.85, 11.24, 41.71], [3.52, 2.1, 41.18], [0.99, 3.58, 40.68], [6.19, 3.74, 40.55], [1.05, 0.69, 40.07], [6.31, 0.56, 39.93], [3.67, 11.17, 39.42], [7.95, 2.15, 38.9], [5.71, 10.94, 38.82], [1.4, 10.94, 38.82], [3.63, 1.55, 38.75], [7.8, 4.64, 38.22], [5.27, 3.13, 37.72], [1.93, 3.01, 37.57], [5.28, 12.08, 37.09], [2.0, 0.18, 37.05], [8.05, 1.66, 36.45], [3.6, 4.56, 35.98], [1.48, 1.82, 35.83], [5.85, 1.85, 35.83], [7.77, 11.14, 35.71], [3.5, 2.05, 35.22], [1.18, 3.79, 34.9], [6.05, 4.01, 35.06], [0.84, 0.52, 34.23], [6.35, 0.51, 33.95], [3.5, 11.28, 33.52], [7.94, 1.63, 32.4], [5.72, 10.81, 32.98], [1.36, 10.87, 33.09], [3.74, 1.57, 32.8], [7.87, 5.01, 32.81], [5.78, 2.86, 32.34], [1.57, 2.54, 32.3], [5.63, 5.58, 54.47], [1.48, 5.79, 54.36], [7.94, 7.96, 54.09], [3.5, 10.61, 53.64], [1.34, 7.63, 53.5], [5.73, 7.5, 53.76], [7.86, 4.56, 53.92], [3.43, 8.01, 53.4], [1.12, 9.59, 52.59], [6.18, 9.73, 52.28], [1.1, 6.92, 51.6], [6.03, 6.78, 51.75], [3.69, 5.12, 51.26], [7.77, 8.24, 50.74], [5.74, 4.88, 50.7], [1.41, 4.87, 50.67], [3.57, 7.64, 50.66], [7.74, 10.77, 50.08], [5.22, 9.2, 49.58], [1.87, 9.07, 49.44], [5.33, 6.02, 48.96], [1.92, 6.17, 48.83], [8.0, 7.65, 48.32], [3.57, 10.64, 47.8], [1.43, 7.91, 47.72], [5.73, 7.91, 47.72], [7.91, 5.18, 47.64], [3.47, 8.16, 47.12], [0.94, 9.64, 46.61], [6.13, 9.8, 46.48], [0.99, 6.75, 46.0], [6.26, 6.62, 45.86], [3.72, 5.11, 45.35], [7.9, 8.21, 44.83], [5.76, 4.88, 44.75], [1.46, 4.88, 44.75], [3.58, 7.61, 44.68], [7.75, 10.7, 44.16], [5.22, 9.2, 43.65], [1.87, 9.07, 43.5], [5.33, 6.02, 43.03], [1.92, 6.17, 42.9], [8.0, 7.65, 42.39], [3.57, 10.64, 41.86], [1.43, 7.91, 41.79], [5.73, 7.91, 41.79], [7.91, 5.18, 41.71], [3.47, 8.16, 41.18], [0.94, 9.64, 40.68], [6.13, 9.8, 40.55], [0.99, 6.75, 40.07], [6.26, 6.62, 39.93], [3.72, 5.11, 39.42], [7.9, 8.21, 38.9], [5.76, 4.88, 38.82], [1.46, 4.88, 38.82], [3.58, 7.61, 38.75], [7.75, 10.7, 38.22], [5.22, 9.2, 37.72], [1.87, 9.07, 37.57], [5.33, 6.02, 37.09], [1.87, 6.18, 37.0], [8.02, 7.81, 36.41], [3.55, 10.67, 35.95], [1.45, 7.94, 35.86], [5.69, 7.93, 35.85], [8.03, 5.26, 35.83], [3.51, 8.04, 35.33], [1.31, 9.89, 34.95], [5.71, 9.91, 34.86], [1.09, 6.9, 34.12], [5.87, 6.74, 33.81], [3.72, 4.96, 33.33], [7.85, 7.71, 32.56], [5.83, 4.71, 33.17], [1.48, 4.48, 32.9], [3.46, 7.48, 32.93], [7.83, 10.13, 33.13], [5.32, 8.44, 31.46], [1.49, 8.56, 31.57]], "largest_force_eV_per_A": 0.058}, "notes_on_the_results": {"warnings": ["The joined cell has next to no gap in r²SCAN, so the offsets depend on how the states there are filled.", "The joined cell has rearranged, moving an atom of Se in As₂Se₃ by 1.3 Å, and another search could end elsewhere.", "The crystals have begun to react or mix, and the values include that. These atoms have lost at least half of their shortest bonds to their own crystal, and are bonded to the other: 1 O of SrBiO₃ (from Bi to As)."]}, "run_times": ["structure search with the learned potential PET-MAD and D3 (260 atoms): 744 s on 16 vCPUs (AMD EPYC).", "r²SCAN+rVV10 potentials and edges of a bulk crystal in our DFT code, 2 runs (20 atoms): 7 to 9 s each on 16 vCPUs (AMD EPYC).", "HSE06 band edges of a bulk crystal in our DFT code (20 atoms): 35 s on 16 vCPUs (AMD EPYC).", "HSE06 band edges of a bulk crystal in our DFT code (20 atoms): 9 s on 60 vCPUs (AMD EPYC).", "r²SCAN+rVV10 relaxation of a slab in our DFT code, 5 runs (100 to 260 atoms): 145 to 3,064 s each on 16 vCPUs (AMD EPYC, Intel Xeon).", "r²SCAN+rVV10 single point of a slab in our DFT code, 2 runs (260 atoms): 333 to 634 s each on 60 vCPUs (Intel Xeon).", "r²SCAN+rVV10 single point of a slab in our DFT code, 3 runs (100 to 160 atoms): 113 to 225 s each on 16 vCPUs (AMD EPYC)."]}